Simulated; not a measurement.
{"formula": "MgSnTeO6", "space_group": "P321", "property": "elastic stiffness", "method": {"name": "r²SCAN, from the stresses under strains of about 1% with the atoms relaxed, at 0 K", "program": "dft", "known_error": "In our tests of r²SCAN on semiconductors and insulators without moments, the bulk modulus was typically 6% from the measured one (167 crystals), and the shear modulus 4%, mostly too high (57)."}, "notes": ["The constants are the independent ones, in Voigt's notation, with x along a and y in the plane of a and b.", "The first three moduli are a polycrystal's, as Hill's means of Reuss's and Voigt's bounds, and they give the sound speeds and the Debye temperature. The hydrostatic bulk modulus is a single crystal's, in the limit of zero pressure. The minimum conductivity is Cahill's estimate of what vibrations alone would carry in the same solid fully disordered, at high temperature, and isn't the crystal's.", "An elastically stable crystal can still have unstable vibrations.", "The values leave out spin–orbit coupling.", "The remaining notes are on the crystal's structure and ground state.", "The gap in r²SCAN is typically 20 to 30% too narrow, by our tests."], "structure": {"cell": {"a": 8.748, "c": 4.696}, "sites": [["Mg", "3e", 0.3669, 0, 0], ["Sn", "3f", 0.6979, 0, 0.5], ["Te", "1a", 0, 0, 0], ["Te", "2d", "1/3", "2/3", 0.4879], ["O", "6g", 0.0937, 0.2105, 0.2246], ["O", "6g", 0.1227, 0.5845, 0.2639], ["O", "6g", 0.2211, 0.454, 0.7173]], "relaxed_in": "r²SCAN", "starting_structure": "a guess, made by putting other elements into another crystal's structure, and relaxing or resizing it with learned potentials"}, "values": {"bulk_modulus_GPa": 150, "shear_modulus_GPa": 77.5, "young_modulus_GPa": 198, "poisson_ratio": 0.28, "elastically_stable": true, "elastic_constants_GPa": {"C11": 284, "C12": 110, "C13": 99.1, "C33": 190, "C44": 78.1, "C14": 7.2}, "density_g_per_cm3": 5.87, "hydrostatic_bulk_modulus_GPa": 146, "bulk_modulus_bounds_GPa": [146, 153], "shear_modulus_bounds_GPa": [76.3, 78.6], "universal_anisotropy_index": 0.19, "bulk_over_shear_modulus": 1.93, "young_moduli_along_x_y_z_GPa": [217, 217, 141], "linear_compressibilities_along_x_y_z_per_TPa": [1.65, 1.65, 3.54], "longitudinal_sound_speed_km_per_s": 6.56, "transverse_sound_speed_km_per_s": 3.63, "mean_sound_speed_km_per_s": 4.05, "debye_temperature_K": 534, "minimum_lattice_thermal_conductivity_W_per_m_K": 1.5}, "ground_state": {"method": "r²SCAN", "program": "dft", "energy_above_hull_meV_per_atom": 0, "magnetic_order": "none"}, "run_times": {"this_property": ["r²SCAN relaxation in a fixed cell for the elastic constants, 5 runs (27 atoms, 72 k-points): from 14 s (3 steps) to 34 s (5 steps) on 16 vCPUs (AMD EPYC), summing to 2.5 min."]}}